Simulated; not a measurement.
{"material": "R-3c CaCO₃(10-14) on I4₁/a CaWO₄(001)", "family": "junctions of semiconductors and insulators", "design": {"substrate": "CaWO4", "film": "CaCO3", "fit": 1}, "method": "One abrupt interface between two stoichiometric slabs in vacuum, at 0 K, with the film strained to the substrate. Indices are on the axes of each space group's standard setting. Each crystal was relaxed beforehand in r²SCAN+rVV10 in VASP. The learned potential PET-MAD ranked its faces and endings, and with D3 chose the arrangement, and but for magnetic metals and some other magnets set the film's thinning and inner displacements and each slab's far face, which DFT holds as they are. r²SCAN+rVV10 in our DFT code (PAW, 480 eV, dipole correction) relaxed up to 6 Å on each side of the interface, and the same atoms of each slab alone, for up to three pairs of endings. The values are those of the pair with the highest work of separation less the cost of its two cuts, which is the potential's less what the bare slabs gain in DFT. Band edges are those of the unstrained bulk crystals in HSE06, plus any spin–orbit shift from r²SCAN in VASP, lined up by the atoms' potentials in each slab's middle, and followed to the interface along any field there.", "check_against_measurements": {"summary": "The valence offsets were compared with published measurements on 103 pairs, whatever face was measured, and the conduction offsets on 40, many of them derived from measured gaps. They were 0.91 and 0.93 eV off (root mean square). Half of the valence offsets were within 0.38 eV, but 19 missed by over 1 eV, and the worst by 3.9 eV. Sorted afterwards, those with a face that is said to be made neutral by a partly filled plane, or with a warning of a field, did no better than predicting no change, and those with a gap of over 6 eV were about 1.2 eV off. The work and the dipole are unchecked. About a fifth of the library was added after this comparison: most of its magnets, ordered alloys and semimetals, every crystal of over 24 atoms, and those with Pr, Nd or a noble gas.", "properties": {"valence offset": {"bar": "missed, with a mean error in a change of 0.92 eV, against a bar of 0.35 and 1.76 for predicting no change", "least_change_taken_as_resolved": "0.95 eV"}, "conduction offset": {"bar": "missed, with a mean error in a change of 0.70 eV, against a bar of 0.35 and 1.42 for predicting no change", "least_change_taken_as_resolved": "0.95 eV"}}}, "known_limit": "Our DFT code often warns that a k-mesh, which is shifted off Γ, lacks the crystal's symmetry. For 107 bulk crystals with that warning, the HSE06 gaps were within 0.1 eV of VASP's. Its effect on the slabs is untested.", "warnings": ["Nothing tests how far the two crystals would react in time, or whether this interface could be grown. Other faces, endings or oxygen contents can give very different values."], "caution": "Some of these results are doubtful; see the notes after them.", "substrate": {"formula": "CaWO4", "space_group": "I4_1/a", "lattice_lengths_A": [5.222, 5.222, 11.258], "face": "(001)", "cells_in_the_ending": 1, "outer_planes_before_relaxing": "O₂, CaW at 1.0 Å, O₂ at 2.0 Å, O₂ at 2.8 Å", "on_the_relaxed_bare_face": "each element's outermost atom lies at a depth of 0.0 Å for O, 1.0 Å for W and 1.0 Å for Ca", "hse06_gap_eV": 5.58, "r2scan_rvv10_gap_without_spin_orbit_coupling_eV": 4.54, "spin_orbit_coupling_included": true, "bare_ionisation_energy_eV": 8.59, "bare_electron_affinity_eV": 3.01}, "film": {"formula": "CaCO3", "space_group": "R-3c", "lattice_lengths_A": [5.006, 5.006, 16.782], "face": "(10-14)", "cells_in_the_ending": 1, "outer_planes_before_relaxing": "O₂, Ca₂C₂O₂ at 0.8 Å, O₂ at 1.6 Å", "on_the_relaxed_bare_face": "each element's outermost atom lies at a depth of 0.0 Å for O, 0.7 Å for C and 0.7 Å for Ca", "note": "The lattice lengths are the unstrained crystal's, and the bare levels the strained film's.", "hse06_gap_eV": 7.13, "r2scan_rvv10_gap_without_spin_orbit_coupling_eV": 5.76, "spin_orbit_coupling_included": false, "bare_ionisation_energy_eV": 7.63, "bare_electron_affinity_eV": 0.5}, "fit": "2 cells of CaCO₃(10-14) on 3 of CaWO₄(001), with [1-210] along [100], in 81.8 Å² and 246 atoms; the film is strained by +4.3% and −2.6% in the plane and +0.8% along its normal", "values": {"valence_offset_eV": 0.6, "conduction_offset_eV": 2.15, "work_of_separation_J_per_m2": 0.77, "shortest_distance_across_A": 2.29, "interface_dipole_eV": -0.36, "alignment": "staggered (type II), with the lower conduction edge in CaWO₄ and the higher valence edge in CaCO₃"}, "standard_errors": {}, "definitions": {"valence_offset_eV": "The film's valence edge less the substrate's.", "conduction_offset_eV": "The film's conduction edge less the substrate's.", "work_of_separation_J_per_m2": "The energy to part the interface into two relaxed slabs, with the film still strained.", "shortest_distance_across_A": "The shortest distance between an atom of the substrate and one of the film.", "interface_dipole_eV": "How far joining raises the film's levels against the substrate's, from where a common vacuum level puts them."}, "search": ["the learned potential PET-MAD, with D3's dispersion, relaxed 32 placings, and has a work of separation of 0.71 J/m² for this one", "CaWO₄ ends, before relaxing and in one cell of its face, in O₂, CaW at 1.0 Å, O₂ at 2.0 Å, O₂ at 2.8 Å", "CaCO₃ ends, before relaxing and in one cell of its face, in O₂, Ca₂C₂O₂ at 0.8 Å, O₂ at 1.6 Å"], "other_endings": [], "bonding": "shortest distance across 2.29 Å (O–Ca, the film's atom first); contacts within 1.17 times their covalent radii and 0.7 Å of both atoms' shortest: O–Ca 6.1 per nm² at 2.29–2.59 Å, Ca–O 7.3 per nm² at 2.42–2.72 Å, C–Ca 1.2 per nm² at 2.76 Å", "structure": {"cell_A": [[5.222, 0.0, 0.0], [0.0, 15.665, 0.0], [0.0, 0.0, 50.4]], "symbols": "O O Ca W O O O O Ca W O O O O Ca W O O O O Ca W O O O O Ca W O O O O Ca W O O O O Ca W O O O O Ca W O O O O Ca W O O O O Ca W O O O O Ca W O O O O Ca W O O O O Ca W O O O O Ca W O O O O Ca W O O O O Ca W O O O O Ca W O O O O Ca W O O O O Ca W O O O O Ca W O O O O Ca W O O O O Ca Ca C C O O O O O O Ca Ca C C O O O O O O Ca Ca C C O O O O O O Ca Ca C C O O O O O O Ca Ca C C O O O O O O Ca Ca C C O O O O O O Ca Ca C C O O O O O O Ca Ca C C O O O O O O Ca Ca C C O O O O O O Ca Ca C C O O O O O O Ca Ca C C O O O O O O Ca Ca C C O O O O", "substrate_atoms": 126, "positions_from_the_learned_potential_A": [[0.89, 4.07, 6.81], [4.33, 1.17, 6.81], [2.61, 2.61, 7.82], [5.22, 0.0, 7.8], [3.93, 4.31, 8.7], [1.29, 0.91, 8.7], [1.25, 3.47, 9.61], [3.97, 1.75, 9.61], [2.61, 0.0, 10.55], [5.22, 2.61, 10.56], [4.4, 3.86, 11.54], [0.82, 1.36, 11.54], [3.43, 1.35, 12.42], [1.79, 3.87, 12.42], [0.0, 0.0, 13.4], [2.61, 2.61, 13.4], [1.35, 1.79, 14.38], [3.87, 3.43, 14.38], [3.87, 0.82, 15.24], [1.35, 4.4, 15.24], [0.0, 2.61, 16.22], [2.61, 0.0, 16.22], [1.79, 1.26, 17.19], [3.43, 3.96, 17.19], [0.82, 3.96, 18.05], [4.4, 1.26, 18.05], [2.61, 2.61, 19.03], [0.0, 0.0, 19.03], [3.96, 4.4, 20.01], [1.26, 0.82, 20.01], [1.24, 3.45, 20.87], [3.98, 1.78, 20.88], [2.58, 15.63, 21.83], [0.0, 2.61, 21.84], [4.33, 3.8, 22.85], [0.88, 1.42, 22.85], [3.47, 1.23, 23.64], [1.76, 3.99, 23.64], [5.21, 0.06, 24.7], [2.62, 2.61, 24.43], [1.46, 1.96, 25.59], [3.8, 3.28, 25.56], [0.89, 9.29, 6.81], [4.33, 6.39, 6.81], [2.61, 7.83, 7.82], [5.22, 5.23, 7.8], [3.93, 9.54, 8.7], [1.29, 6.13, 8.7], [1.25, 8.69, 9.61], [3.97, 6.97, 9.61], [2.61, 5.22, 10.55], [5.22, 7.83, 10.56], [4.4, 9.08, 11.54], [0.82, 6.58, 11.54], [3.43, 6.57, 12.42], [1.79, 9.09, 12.42], [0.0, 5.22, 13.4], [2.61, 7.83, 13.4], [1.35, 7.01, 14.38], [3.87, 8.65, 14.38], [3.87, 6.04, 15.24], [1.35, 9.63, 15.24], [0.0, 7.83, 16.22], [2.61, 5.22, 16.22], [1.79, 6.48, 17.19], [3.43, 9.18, 17.19], [0.82, 9.18, 18.05], [4.4, 6.48, 18.05], [2.61, 7.83, 19.03], [0.0, 5.22, 19.03], [3.96, 9.63, 20.01], [1.26, 6.04, 20.01], [1.24, 8.66, 20.91], [4.02, 7.03, 20.9], [2.63, 5.27, 21.83], [0.01, 7.86, 21.92], [4.36, 9.11, 22.85], [0.94, 6.64, 22.88], [3.59, 6.55, 23.63], [1.7, 9.13, 23.68], [0.02, 5.21, 24.69], [2.61, 7.8, 24.51], [1.59, 6.89, 25.64], [3.71, 8.63, 25.6], [0.89, 14.51, 6.81], [4.33, 11.61, 6.81], [2.61, 13.05, 7.82], [5.22, 10.45, 7.8], [3.93, 14.76, 8.7], [1.29, 11.35, 8.7], [1.25, 13.92, 9.61], [3.97, 12.19, 9.61], [2.61, 10.44, 10.55], [5.22, 13.05, 10.56], [4.4, 14.3, 11.54], [0.82, 11.81, 11.54], [3.43, 11.79, 12.42], [1.79, 14.31, 12.42], [0.0, 10.44, 13.4], [2.61, 13.05, 13.4], [1.35, 12.24, 14.38], [3.87, 13.87, 14.38], [3.87, 11.26, 15.24], [1.35, 14.85, 15.24], [0.0, 13.05, 16.22], [2.61, 10.44, 16.22], [1.79, 11.7, 17.19], [3.43, 14.41, 17.19], [0.82, 14.41, 18.05], [4.4, 11.7, 18.05], [2.61, 13.05, 19.03], [0.0, 10.44, 19.03], [3.96, 14.85, 20.01], [1.26, 11.26, 20.01], [1.18, 13.86, 20.96], [4.02, 12.25, 20.94], [2.64, 10.44, 21.86], [5.21, 13.03, 22.0], [4.25, 14.31, 22.9], [1.01, 11.81, 22.86], [3.76, 11.89, 23.64], [1.57, 14.3, 23.69], [0.08, 10.47, 24.79], [2.72, 13.13, 24.48], [1.82, 12.06, 25.54], [3.59, 14.2, 25.61], [1.94, 4.91, 43.58], [3.75, 1.0, 43.59], [0.24, 2.38, 42.84], [0.23, 6.3, 42.85], [2.92, 0.3, 42.92], [2.77, 4.21, 42.93], [1.63, 0.43, 43.04], [4.06, 4.34, 43.05], [3.38, 15.06, 42.1], [2.32, 3.31, 42.11], [4.81, 1.94, 40.67], [0.88, 5.86, 40.67], [2.84, 14.82, 39.89], [2.84, 3.07, 39.89], [0.25, 5.06, 39.88], [0.21, 1.14, 39.88], [4.19, 5.03, 39.86], [1.5, 1.12, 39.86], [0.93, 4.3, 39.09], [4.76, 0.38, 39.09], [2.15, 14.56, 37.68], [3.53, 2.82, 37.67], [0.23, 4.06, 36.84], [0.23, 0.14, 36.84], [2.87, 2.1, 36.84], [2.81, 6.01, 36.84], [1.58, 2.1, 36.83], [4.1, 6.01, 36.84], [3.54, 1.38, 36.0], [2.15, 5.3, 35.99], [4.76, 3.7, 34.64], [0.92, 15.45, 34.63], [2.84, 1.02, 33.8], [2.84, 4.94, 33.8], [0.26, 14.73, 33.8], [0.2, 2.98, 33.8], [4.19, 14.73, 33.79], [1.49, 2.98, 33.8], [0.93, 6.18, 32.96], [4.76, 2.26, 32.95], [2.18, 0.94, 31.53], [3.54, 4.62, 31.55], [0.26, 5.95, 30.78], [0.17, 2.04, 30.71], [2.89, 3.98, 30.65], [2.77, 0.1, 30.75], [1.6, 3.96, 30.64], [4.05, 0.06, 30.7], [3.55, 3.34, 29.74], [2.06, 15.0, 30.01], [5.12, 6.36, 28.6], [0.71, 1.65, 28.44], [2.51, 3.0, 27.64], [2.95, 7.27, 27.81], [5.22, 0.88, 27.68], [0.02, 5.56, 27.6], [3.94, 1.02, 27.62], [1.08, 4.86, 27.41], [0.56, 15.58, 27.04], [4.24, 5.54, 26.76], [1.94, 12.75, 43.58], [3.75, 8.83, 43.59], [0.24, 10.22, 42.84], [0.23, 14.13, 42.85], [2.92, 8.13, 42.92], [2.77, 12.05, 42.93], [1.63, 8.26, 43.04], [4.06, 12.18, 43.05], [3.38, 7.23, 42.1], [2.32, 11.14, 42.11], [4.81, 9.77, 40.67], [0.88, 13.69, 40.67], [2.84, 6.99, 39.89], [2.84, 10.91, 39.89], [0.25, 12.89, 39.88], [0.21, 8.98, 39.88], [4.19, 12.87, 39.86], [1.5, 8.95, 39.86], [0.93, 12.13, 39.09], [4.76, 8.21, 39.09], [2.15, 6.73, 37.68], [3.53, 10.65, 37.67], [0.23, 11.89, 36.84], [0.23, 7.97, 36.84], [2.87, 9.93, 36.84], [2.81, 13.85, 36.84], [1.58, 9.93, 36.83], [4.1, 13.85, 36.84], [3.54, 9.21, 36.0], [2.15, 13.13, 35.99], [4.76, 11.53, 34.64], [0.92, 7.62, 34.63], [2.84, 8.86, 33.8], [2.84, 12.77, 33.8], [0.26, 6.9, 33.8], [0.2, 10.81, 33.8], [4.19, 6.89, 33.79], [1.49, 10.81, 33.8], [0.93, 14.01, 32.96], [4.76, 10.1, 32.95], [2.06, 8.5, 31.59], [3.49, 12.59, 31.58], [0.18, 13.69, 30.69], [0.19, 9.77, 30.74], [2.83, 11.78, 30.81], [2.85, 7.76, 30.89], [1.54, 11.75, 30.85], [4.12, 7.87, 31.02], [3.47, 11.01, 30.02], [2.37, 6.89, 30.07], [4.34, 13.37, 28.55], [1.35, 9.2, 28.81], [2.69, 10.9, 27.75], [2.61, 14.68, 27.78], [0.46, 9.26, 27.84], [5.14, 12.65, 27.83], [4.44, 9.17, 28.11], [1.18, 12.72, 28.09], [0.95, 9.49, 26.67], [4.65, 11.86, 26.96]], "relaxed_positions_A": [[0.89, 4.07, 6.81], [4.33, 1.17, 6.81], [2.61, 2.61, 7.82], [5.22, 0.0, 7.8], [3.93, 4.31, 8.7], [1.29, 0.91, 8.7], [1.25, 3.47, 9.61], [3.97, 1.75, 9.61], [2.61, 0.0, 10.55], [5.22, 2.61, 10.56], [4.4, 3.86, 11.54], [0.82, 1.36, 11.54], [3.43, 1.35, 12.42], [1.79, 3.87, 12.42], [0.0, 0.0, 13.4], [2.61, 2.61, 13.4], [1.35, 1.79, 14.38], [3.87, 3.43, 14.38], [3.87, 0.82, 15.24], [1.35, 4.4, 15.24], [0.0, 2.61, 16.22], [2.61, 0.0, 16.22], [1.79, 1.26, 17.19], [3.43, 3.96, 17.19], [0.82, 3.96, 18.05], [4.4, 1.26, 18.05], [2.61, 2.61, 19.03], [0.0, 0.0, 19.03], [3.96, 4.4, 20.01], [1.26, 0.82, 20.01], [1.22, 3.45, 20.85], [3.99, 1.78, 20.86], [2.59, 15.65, 21.81], [-0.0, 2.62, 21.85], [4.31, 3.81, 22.85], [0.9, 1.42, 22.83], [3.49, 1.26, 23.62], [1.71, 3.95, 23.57], [5.2, 0.06, 24.66], [2.58, 2.61, 24.42], [1.41, 1.89, 25.54], [3.68, 3.33, 25.59], [0.89, 9.29, 6.81], [4.33, 6.39, 6.81], [2.61, 7.83, 7.82], [5.22, 5.23, 7.8], [3.93, 9.54, 8.7], [1.29, 6.13, 8.7], [1.25, 8.69, 9.61], [3.97, 6.97, 9.61], [2.61, 5.22, 10.55], [5.22, 7.83, 10.56], [4.4, 9.08, 11.54], [0.82, 6.58, 11.54], [3.43, 6.57, 12.42], [1.79, 9.09, 12.42], [0.0, 5.22, 13.4], [2.61, 7.83, 13.4], [1.35, 7.01, 14.38], [3.87, 8.65, 14.38], [3.87, 6.04, 15.24], [1.35, 9.63, 15.24], [0.0, 7.83, 16.22], [2.61, 5.22, 16.22], [1.79, 6.48, 17.19], [3.43, 9.18, 17.19], [0.82, 9.18, 18.05], [4.4, 6.48, 18.05], [2.61, 7.83, 19.03], [0.0, 5.22, 19.03], [3.96, 9.63, 20.01], [1.26, 6.04, 20.01], [1.23, 8.66, 20.89], [4.02, 7.03, 20.89], [2.63, 5.28, 21.83], [0.01, 7.85, 21.92], [4.36, 9.11, 22.86], [0.92, 6.62, 22.86], [3.58, 6.6, 23.62], [1.7, 9.13, 23.65], [0.03, 5.21, 24.65], [2.64, 7.85, 24.53], [1.59, 6.96, 25.64], [3.72, 8.72, 25.62], [0.89, 14.51, 6.81], [4.33, 11.61, 6.81], [2.61, 13.05, 7.82], [5.22, 10.45, 7.8], [3.93, 14.76, 8.7], [1.29, 11.35, 8.7], [1.25, 13.92, 9.61], [3.97, 12.19, 9.61], [2.61, 10.44, 10.55], [5.22, 13.05, 10.56], [4.4, 14.3, 11.54], [0.82, 11.81, 11.54], [3.43, 11.79, 12.42], [1.79, 14.31, 12.42], [0.0, 10.44, 13.4], [2.61, 13.05, 13.4], [1.35, 12.24, 14.38], [3.87, 13.87, 14.38], [3.87, 11.26, 15.24], [1.35, 14.85, 15.24], [0.0, 13.05, 16.22], [2.61, 10.44, 16.22], [1.79, 11.7, 17.19], [3.43, 14.41, 17.19], [0.82, 14.41, 18.05], [4.4, 11.7, 18.05], [2.61, 13.05, 19.03], [0.0, 10.44, 19.03], [3.96, 14.85, 20.01], [1.26, 11.26, 20.01], [1.17, 13.87, 20.93], [4.05, 12.23, 20.91], [2.64, 10.43, 21.85], [5.22, 13.04, 21.99], [4.22, 14.3, 22.87], [1.03, 11.82, 22.84], [3.77, 11.9, 23.58], [1.54, 14.29, 23.62], [0.09, 10.5, 24.75], [2.72, 13.15, 24.41], [1.85, 12.09, 25.5], [3.55, 14.23, 25.55], [1.88, 4.86, 43.48], [3.69, 0.94, 43.49], [0.18, 2.33, 42.74], [0.17, 6.25, 42.75], [2.86, 0.25, 42.82], [2.71, 4.16, 42.83], [1.57, 0.38, 42.94], [4.0, 4.29, 42.95], [3.32, 15.01, 42.0], [2.26, 3.26, 42.01], [4.75, 1.89, 40.57], [0.82, 5.81, 40.57], [2.78, 14.77, 39.79], [2.78, 3.02, 39.78], [0.19, 5.01, 39.78], [0.15, 1.09, 39.78], [4.13, 4.98, 39.76], [1.44, 1.07, 39.76], [0.87, 4.25, 38.99], [4.7, 0.33, 38.99], [2.09, 14.51, 37.58], [3.47, 2.77, 37.57], [0.17, 4.01, 36.74], [0.17, 0.09, 36.74], [2.81, 2.05, 36.73], [2.75, 5.96, 36.74], [1.52, 2.04, 36.73], [4.04, 5.96, 36.74], [3.48, 1.33, 35.9], [2.09, 5.25, 35.89], [4.7, 3.65, 34.54], [0.86, 15.4, 34.53], [2.78, 0.97, 33.7], [2.78, 4.88, 33.7], [0.2, 14.68, 33.69], [0.14, 2.93, 33.7], [4.13, 14.68, 33.69], [1.43, 2.93, 33.7], [0.87, 6.13, 32.86], [4.7, 2.21, 32.85], [2.19, 0.91, 31.42], [3.45, 4.56, 31.47], [0.22, 5.81, 30.69], [0.14, 1.94, 30.64], [2.87, 3.91, 30.53], [2.74, 0.04, 30.65], [1.58, 3.84, 30.44], [4.02, -0.04, 30.56], [3.59, 3.32, 29.64], [1.99, 14.93, 29.94], [5.14, 6.15, 28.5], [0.67, 1.57, 28.38], [2.38, 2.97, 27.64], [3.11, 7.43, 27.84], [5.15, 0.81, 27.64], [-0.09, 5.5, 27.39], [3.88, 1.01, 27.56], [0.81, 4.65, 27.06], [0.47, 15.5, 26.99], [4.16, 5.78, 26.58], [1.88, 12.7, 43.48], [3.69, 8.78, 43.49], [0.18, 10.17, 42.74], [0.17, 14.08, 42.75], [2.86, 8.08, 42.82], [2.71, 11.99, 42.83], [1.57, 8.21, 42.94], [4.0, 12.13, 42.95], [3.32, 7.18, 42.0], [2.26, 11.09, 42.01], [4.75, 9.72, 40.57], [0.82, 13.64, 40.57], [2.78, 6.94, 39.79], [2.78, 10.86, 39.78], [0.19, 12.84, 39.78], [0.15, 8.92, 39.78], [4.13, 12.81, 39.76], [1.44, 8.9, 39.76], [0.87, 12.08, 38.99], [4.7, 8.16, 38.99], [2.09, 6.68, 37.58], [3.47, 10.6, 37.57], [0.17, 11.84, 36.74], [0.17, 7.92, 36.74], [2.81, 9.88, 36.73], [2.75, 13.8, 36.74], [1.52, 9.88, 36.73], [4.04, 13.79, 36.74], [3.48, 9.16, 35.9], [2.09, 13.08, 35.89], [4.7, 11.48, 34.54], [0.86, 7.57, 34.53], [2.78, 8.8, 33.7], [2.78, 12.72, 33.7], [0.2, 6.85, 33.69], [0.14, 10.76, 33.7], [4.13, 6.84, 33.69], [1.43, 10.76, 33.7], [0.87, 13.96, 32.86], [4.7, 10.04, 32.85], [2.06, 8.41, 31.51], [3.42, 12.58, 31.49], [0.14, 13.58, 30.58], [0.2, 9.66, 30.65], [2.82, 11.72, 30.74], [2.82, 7.66, 30.79], [1.53, 11.66, 30.73], [4.1, 7.77, 30.84], [3.51, 10.95, 29.99], [2.3, 6.79, 29.99], [4.17, 13.2, 28.42], [1.54, 9.15, 28.71], [2.75, 11.0, 27.73], [2.56, 14.69, 27.71], [0.61, 9.31, 27.8], [5.07, 12.6, 27.7], [4.6, 9.26, 28.16], [1.09, 12.73, 28.04], [1.03, 9.6, 26.63], [4.67, 11.85, 26.74]], "largest_force_eV_per_A": 0.041}, "notes_on_the_results": {"warnings": ["In the slab of CaCO₃, the elements' potentials have shifted from the bulk's by amounts that differ by 0.36 eV, and their mean places its edges.", "The joined cell has rearranged, moving an atom of O in CaCO₃ by 1.9 Å, and another search could end elsewhere."]}, "run_times": ["structure search with the learned potential PET-MAD and D3 (246 atoms): 1,323 s on 16 vCPUs (AMD EPYC).", "r²SCAN+rVV10 potentials and edges of a bulk crystal in our DFT code, 2 runs (10 to 12 atoms): 8 to 12 s each on 16 vCPUs (Intel Xeon).", "HSE06 band edges of a bulk crystal in our DFT code, 2 runs (10 to 12 atoms): 6 to 14 s each on 16 vCPUs (AMD EPYC).", "r²SCAN+rVV10 relaxation of a slab in our DFT code, 3 runs (120 to 246 atoms): 140 to 1,776 s each on 16 vCPUs (Intel Xeon).", "r²SCAN+rVV10 single point of a slab in our DFT code, 3 runs (120 to 246 atoms): 59 to 532 s each on 16 vCPUs (Intel Xeon)."]}